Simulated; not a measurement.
{"property": "local vibrational modes of a defect", "host": "4H-SiC", "formula": "SiC", "defect": "B on a site of C paired with Cl on a site of C", "symbol": "B_C–Cl_C", "charge": "+2", "space_group_of_the_host": "P6_3mc", "series": ["Local modes of B on a site of C paired with another defect, in 4H-SiC", "Local modes of B_C–Cl_C in 4H-SiC, by charge", "Local modes of B_C–Cl_C(+2) across hosts"], "method": "Every value is calculated by DFT, and not measured, in the plane-wave PAW program VASP 6.6.1, and is in the meta-GGA r²SCAN unless it's under another method's name. The cell has 96 sites, on the lattice of r²SCAN in our DFT code, with one mean-value k-point, a cutoff of 500 eV and the PAW files B_GW, C_GW_new, Cl_GW and Si. Its charge has a uniform background, and its forces no correction for that. Each run began with a rough one in PBEsol, from neutral atoms, whose mismatch in charge can set off a BRMIX warning there. The form and spin that it starts from were the lowest at this charge in HSE06, in a search of many sites, shapes and spins in our DFT code, on an earlier build, in which this charge is stable for some Fermi levels. That leaves out states whose carrier spreads into the host's bands. Such a search misses a lower form in about 4% of cases. r²SCAN relaxed that start, and moved the light atom (B#1) by ±0.02 Å along three axes. The other force constants began as the perfect supercell's in r²SCAN, with guessed springs for new bonds. Those that a local mode needs were then calculated, by further moves along it, until at least 95% of it lay along calculated moves. That analysis is by our own code. To compare methods, the screened hybrid HSE06 and the GGAs PBEsol and RPBE were each set to relax the defect in that cell, and to move it there along the highest of those modes, up to three (only the highest of a degenerate set), allowing for a small change in their shape. All keep that one lattice. Each method's own would change its values. There is no dispersion term, spin–orbit coupling, temperature or zero-point expansion of the lattice.", "lab_check": "For modes of heavier atoms, r²SCAN passed a check against 45 measured lines in semiconductors, with none in an oxide. It found no mode for one. Its harmonic values of the rest were 2.0% off on average and 9% at worst, and its changes between defects in one host were 8% off, with the right sign in 269 of the 270 that were over 3%. HSE06 was about 2% off, and PBEsol and RPBE 3 to 4% too low. Over both H and heavier atoms, 45 isotope shifts were 4.6% off. Most of the measured lines were read in abstracts, reviews and tables, and no mode in a gap of the host's bands was among them.", "known_error": "In 95 defects in oxides, nitrides and other crystals with wide gaps, a cell of about twice this size changed local modes by 0.5% on average and 2.6% at most, but for one that relaxed otherwise. A 2×2×2 k-mesh changed those of about 120 defects by 0.2% on average and 3% at most. Harder PAW files at 950 eV changed 115 defects' modes by 0.5% on average and 7% at most. Moving every atom changed three defects' by at most 0.2%. A mode near a band's edge can count as local in one cell and not in another, and one can be missed if it's weakly localised, above all in a gap, or if it lies mostly on a displaced neighbour. Under 1,000 cm⁻¹ HSE06's values, which come from its forces, are now and then rough. ", "definitions": "A local mode here lies outside the perfect crystal's phonon bands (over 1% above their top, or in a gap and 2.5% clear of them), and has at least 30% of its kinetic energy on the light atoms and their neighbours. The defect's other atoms may have modes of their own, which are given apart, and only where they were calculated and lie over 2% above the bands. The point group is that of the atoms within about 3 Å of the defect, to 0.05 Å. Modes that it makes degenerate are given as one, at their mean, since the cell's shape and its k-points can split them, and can lower the point group too. Wavenumbers are harmonic unless they're called anharmonic, and are for each element's commonest isotope. Whether a mode shows in infrared absorption or Raman scattering isn't calculated. A light atom's force constants and own wavenumbers are with every other atom held, along its three principal axes, and aren't lines of a spectrum. Its quartiles are those of the wavenumbers among which its kinetic energy along that axis is shared once all atoms move. Inside the host's bands these are rough, since they rest mostly on the perfect crystal's force constants, and are no sharp lines. A small v is a vacancy.", "structure_in_r²SCAN": {"shape": "One Cl lies on a 4-fold site of C, with 4 Si at 2.25 to 2.32 Å. One B lies on a 4-fold site of C, with 4 Si at 1.85 to 1.94 Å. Those two atoms are 3.14 Å apart.", "point_group": "Cs", "atoms_Å": {"B#1": "0.000 0.000 0.000", "Si#2": "-0.346 -0.201 -1.803", "Si#3": "1.554 -0.929 0.603", "Si#4": "-0.029 1.810 0.615", "Si#5": "-1.587 -0.921 0.621", "Cl#6": "1.545 0.888 -2.587"}, "largest_force_left_eV/Å": 0.003}, "electrons_in_r²SCAN": {"net_spin_μB": 0, "least_gap_within_one_spin_at_the_k_point_eV": 2.31, "energies_of_other_net_spins_above_it_unrelaxed_eV": {"2 μB": 2.27}}, "top_of_the_host's_phonon_bands_in_r²SCAN": "956 cm⁻¹, from the force constants of a perfect cell of 160 sites. Those lack the long-range field of the longest longitudinal optical waves, which may lie higher, or in a gap. Without that field a gap among the optical bands can also close, and a mode in it then isn't listed.", "local_modes": [{"r²SCAN_wavenumber_cm⁻¹": 991, "degeneracy": 1, "lies": "4% above the host's phonon bands, but so near them that the longest longitudinal optical waves, which the cell lacks, may reach it", "motion": "It mainly stretches Si#2–B#1.", "shares_of_its_kinetic_energy": {"B#1": 0.59, "Si#2": 0.13}, "moves_for_a_longest_of_1": {"B#1": "0.44 0.24 0.86", "Si#2": "-0.08 -0.04 -0.28", "Si#3": "-0.08 0.03 -0.05", "Si#4": "-0.02 -0.07 -0.05"}, "changes_of_bonds_with_those_moves": {"B#1–Si#2": 1.24, "B#1–Si#3": -0.61, "B#1–Si#4": -0.58, "B#1–Si#5": 0.24}, "direction_of_B#1's_move": "30° from the c axis", "isotopes_in_r²SCAN": [{"change": "¹⁰B in place of ¹¹B at B#1", "wavenumber_cm⁻¹": 1023, "shift_cm⁻¹": 31.8}, {"change": "³⁰Si in place of ²⁸Si at Si#2", "wavenumber_cm⁻¹": 987, "shift_cm⁻¹": -4.1}], "by_method_cm⁻¹": {"r²SCAN": 991, "HSE06": 994, "PBEsol": 973, "RPBE": 981, "r²SCAN with harder PAW files at 950 eV": 996}, "methods'_range_as_%_of_their_mean": 2.2}], "light_atoms_in_r²SCAN": [{"atom": "B#1", "neighbours_Å": {"Si#2": 1.847, "Si#3": 1.908, "Si#4": 1.912, "Si#5": 1.937}, "principal_axes": [{"axis": "0.48 0.26 0.84", "force_constant_eV/Å²": 32.1, "own_wavenumber_cm⁻¹": 890, "quartiles_cm⁻¹": [890, 990, 990]}, {"axis": "-0.49 0.87 0.01", "force_constant_eV/Å²": 27.4, "own_wavenumber_cm⁻¹": 823, "quartiles_cm⁻¹": [820, 890, 930]}, {"axis": "0.73 0.41 -0.54", "force_constant_eV/Å²": 21.5, "own_wavenumber_cm⁻¹": 730, "quartiles_cm⁻¹": [750, 770, 830]}]}], "bonds_by_method_Å": {"mean from B#1 to Si#2, Si#3 and Si#4": {"r²SCAN": 1.889, "HSE06": 1.891, "PBEsol": 1.892, "RPBE": 1.89, "r²SCAN with harder PAW files at 950 eV": 1.889}}, "host_crystal": {"primitive_cell_Å": ["3.0779 0.0000 0.0000", "-1.5390 2.6655 0.0000", "0.0000 0.0000 10.0772"], "supercell_matrices": {"96 sites": [[4, 2, 0], [-2, 2, 0], [1, 2, 1]]}}, "run_times": ["r²SCAN relaxation, force constants and local modes, in VASP, in the small cell (96 atoms): 1,231 s on 16 vCPUs (AMD EPYC).", "HSE06 relaxation and displacements, in VASP, in the small cell (96 atoms): 576 s on 32 vCPUs (AMD EPYC).", "PBEsol relaxation and displacements, in VASP, in the small cell (96 atoms): 177 s on 16 vCPUs (AMD EPYC).", "RPBE relaxation and displacements, in VASP, in the small cell (96 atoms): 189 s on 16 vCPUs (AMD EPYC).", "r²SCAN relaxation and displacements, in VASP, in the small cell, with harder PAW files at 950 eV (96 atoms): 3,197 s on 16 vCPUs (AMD EPYC).", "r²SCAN single point at another spin, in VASP, in the small cell (96 atoms): 173 s on 16 vCPUs (Intel Xeon)."]}